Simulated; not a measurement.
{"material": "F-43m GaP(110) on Ia-3 Gd₂O₃(110)", "family": "junctions of semiconductors and insulators", "design": {"substrate": "Gd2O3", "film": "GaP", "fit": 1}, "method": "One abrupt interface between two stoichiometric slabs in vacuum, at 0 K, with the film strained to the substrate. Indices are on the axes of each space group's standard setting. Each crystal was relaxed beforehand in r²SCAN+rVV10 in VASP. The learned potential PET-MAD ranked its faces and endings, and with D3 chose the arrangement, and but for magnetic metals and some other magnets set the film's thinning and inner displacements and each slab's far face, which DFT holds as they are. r²SCAN+rVV10 in our DFT code (PAW, 480 eV, dipole correction) relaxed up to 6 Å on each side of the interface, and the same atoms of each slab alone, for up to three pairs of endings. The values are those of the pair with the highest work of separation less the cost of its two cuts, which is the potential's less what the bare slabs gain in DFT. Band edges are those of the unstrained bulk crystals in HSE06, plus any spin–orbit shift from r²SCAN in VASP, lined up by the atoms' potentials in each slab's middle, and followed to the interface along any field there.", "check_against_measurements": {"summary": "The valence offsets were compared with published measurements on 103 pairs, whatever face was measured, and the conduction offsets on 40, many of them derived from measured gaps. They were 0.91 and 0.93 eV off (root mean square). Half of the valence offsets were within 0.38 eV, but 19 missed by over 1 eV, and the worst by 3.9 eV. Sorted afterwards, those with a face that is said to be made neutral by a partly filled plane, or with a warning of a field, did no better than predicting no change, and those with a gap of over 6 eV were about 1.2 eV off. The work and the dipole are unchecked. About a fifth of the library was added after this comparison: most of its magnets, ordered alloys and semimetals, every crystal of over 24 atoms, and those with Pr, Nd or a noble gas.", "properties": {"valence offset": {"bar": "missed, with a mean error in a change of 0.92 eV, against a bar of 0.35 and 1.76 for predicting no change", "least_change_taken_as_resolved": "0.95 eV"}, "conduction offset": {"bar": "missed, with a mean error in a change of 0.70 eV, against a bar of 0.35 and 1.42 for predicting no change", "least_change_taken_as_resolved": "0.95 eV"}}}, "known_limit": "Where our DFT code holds a lanthanide's 4f shell in the core, it uses pslibrary's PAW files with an added f projector. That projector was set by agreement with VASP, so a repeat in VASP isn't wholly independent. Our DFT code often warns that a k-mesh, which is shifted off Γ, lacks the crystal's symmetry. For 107 bulk crystals with that warning, the HSE06 gaps were within 0.1 eV of VASP's. Its effect on the slabs is untested.", "warnings": ["The 4f electrons of Gd are held in the core, as for a trivalent atom, by pslibrary's PAW files with an added f projector that was set by agreement with VASP.", "Only those faces of Gd₂O₃ that have small cells were tried, so it may have one of lower energy.", "Nothing tests how far the two crystals would react in time, or whether this interface could be grown. Other faces, endings or oxygen contents can give very different values."], "substrate": {"formula": "Gd2O3", "space_group": "Ia-3", "lattice_lengths_A": [10.717, 10.717, 10.717], "face": "(110)", "cells_in_the_ending": 1, "outer_planes_before_relaxing": "Gd₃O₃, GdO₃ at 0.4 Å, GdO₃ at 1.9 Å, Gd₃O₂ at 2.2 Å", "on_the_relaxed_bare_face": "each element's outermost atom lies at a depth of 0.0 Å for O and 0.0 Å for Gd", "hse06_gap_eV": 5.39, "r2scan_rvv10_gap_without_spin_orbit_coupling_eV": 4.34, "spin_orbit_coupling_included": true, "bare_ionisation_energy_eV": 5.69, "bare_electron_affinity_eV": 0.3}, "film": {"formula": "GaP", "space_group": "F-43m", "lattice_lengths_A": [5.434, 5.434, 5.434], "face": "(110)", "cells_in_the_ending": 1, "outer_planes_before_relaxing": "GaP, GaP at 1.9 Å", "on_the_relaxed_bare_face": "each element's outermost atom lies at a depth of 0.0 Å for P and 0.6 Å for Ga", "note": "The lattice lengths are the unstrained crystal's, and the bare levels the strained film's.", "hse06_gap_eV": 2.21, "r2scan_rvv10_gap_without_spin_orbit_coupling_eV": 1.79, "spin_orbit_coupling_included": true, "bare_ionisation_energy_eV": 5.69, "bare_electron_affinity_eV": 3.48}, "fit": "4 cells of GaP(110) on 1 of Gd₂O₃(110), with [1-11] along [1-1-1], in 81.2 Å² and 180 atoms; the film is strained by −1.4% and −1.4% in the plane and +0.9% along its normal", "values": {"valence_offset_eV": 2.93, "conduction_offset_eV": -0.25, "work_of_separation_J_per_m2": 1.57, "shortest_distance_across_A": 1.9, "interface_dipole_eV": 2.94, "alignment": "straddling (type I), with the lower conduction edge in GaP and the higher valence edge in GaP"}, "standard_errors": {}, "definitions": {"valence_offset_eV": "The film's valence edge less the substrate's.", "conduction_offset_eV": "The film's conduction edge less the substrate's.", "work_of_separation_J_per_m2": "The energy to part the interface into two relaxed slabs, with the film still strained.", "shortest_distance_across_A": "The shortest distance between an atom of the substrate and one of the film.", "interface_dipole_eV": "How far joining raises the film's levels against the substrate's, from where a common vacuum level puts them."}, "search": ["the learned potential PET-MAD, with D3's dispersion, relaxed 32 placings of 2 pairs of endings, and has a work of separation of 1.60 J/m² for this one", "Gd₂O₃ ends, before relaxing and in one cell of its face, in Gd₃O₃, GdO₃ at 0.4 Å, GdO₃ at 1.9 Å, Gd₃O₂ at 2.2 Å", "GaP ends, before relaxing and in one cell of its face, in GaP, GaP at 1.9 Å", "the potential has no spin, and was given Y in place of Gd"], "other_endings": ["in the same DFT with Gd₂O₃ ending in GdO₃, Gd₃O₂ at 0.4 Å, O at 0.6 Å, Gd₃O₃ at 2.1 Å, which ranks 0.10 J/m² behind: valence offset +2.50 eV, conduction offset −0.68 eV, dipole +2.30 eV and work of separation 1.48 J/m², with a bare ionisation energy of 5.90 eV for Gd₂O₃ and Ga–O nearest across (its joined cell's furthest atom, of Ga, moved 0.58 Å)"], "bonding": "shortest distance across 1.90 Å (Ga–O, the film's atom first); contacts within 1.17 times their covalent radii and 0.7 Å of both atoms' shortest: Ga–O 4.9 per nm² at 1.90–2.00 Å, P–Gd 4.9 per nm² at 2.75–2.91 Å", "structure": {"cell_A": [[9.281, 0.0, 0.0], [-3.094, 8.75, 0.0], [0.0, 0.0, 50.4]], "symbols": "O Gd O O Gd Gd O O Gd O Gd O O O Gd Gd O O O Gd O Gd O O Gd Gd O O Gd O Gd O O O Gd Gd O O O Gd O Gd O O Gd Gd O O Gd O Gd O O O Gd Gd O O O Gd O Gd O O Gd Gd O O Gd O Gd O O O Gd Gd O O O Gd O Gd O O Gd Gd O O Gd O Gd O O O Gd Gd O O O Gd Ga P Ga P Ga P Ga P Ga P Ga P Ga P Ga P Ga P Ga P Ga P Ga P Ga P Ga P Ga P Ga P Ga P Ga P Ga P Ga P Ga P Ga P Ga P Ga P Ga P Ga P Ga P Ga P Ga P Ga P Ga P Ga P Ga P Ga P Ga P Ga P Ga P Ga P Ga P Ga P", "substrate_atoms": 100, "positions_from_the_learned_potential_A": [[0.88, 4.3, 6.88], [4.34, 0.21, 7.08], [3.85, 2.33, 6.95], [6.72, 5.98, 7.12], [1.56, 2.26, 7.26], [4.66, 6.6, 7.27], [2.48, 7.08, 7.16], [-0.64, 2.02, 7.46], [-1.24, 4.23, 7.42], [2.29, 0.02, 7.48], [1.75, 5.41, 8.58], [5.31, 7.93, 8.79], [5.32, 0.85, 8.87], [4.09, 5.29, 8.85], [4.47, 3.04, 8.96], [-1.75, 7.35, 8.87], [6.68, 3.42, 9.09], [2.13, 3.16, 9.16], [-0.47, 5.47, 9.1], [7.56, 1.28, 9.19], [-0.74, 8.64, 10.5], [4.43, 6.73, 10.63], [2.1, 6.54, 10.58], [-0.47, 2.34, 10.76], [-1.54, 4.38, 10.84], [4.63, 0.0, 10.85], [6.66, 6.42, 10.9], [4.1, 2.22, 11.08], [1.75, 2.04, 11.07], [6.93, 0.08, 11.16], [-1.35, 7.52, 12.44], [6.68, 3.27, 12.51], [4.1, 5.64, 12.53], [-0.49, 5.32, 12.61], [1.74, 5.74, 12.68], [7.93, 1.37, 12.68], [2.08, 3.5, 12.75], [0.86, 7.94, 12.83], [0.86, 0.82, 12.84], [4.45, 3.42, 12.92], [3.95, 8.74, 14.25], [7.54, 4.51, 14.34], [-2.35, 6.8, 14.35], [3.83, 1.87, 14.48], [4.64, 6.56, 14.57], [1.55, 2.19, 14.57], [-0.74, 2.5, 14.67], [2.35, 6.32, 14.8], [1.74, 8.61, 14.81], [5.33, 4.38, 14.89], [7.93, 0.96, 16.23], [2.24, 3.55, 16.3], [-0.86, 5.19, 16.31], [1.01, 0.88, 16.4], [-1.74, 7.38, 16.47], [4.45, 3.01, 16.47], [0.49, 7.81, 16.54], [5.18, 7.49, 16.62], [5.7, 1.11, 16.63], [1.35, 5.61, 16.71], [5.45, 4.3, 18.04], [1.35, 2.32, 18.12], [8.27, 2.14, 18.14], [2.6, 6.7, 18.27], [4.64, 0.0, 18.36], [-1.55, 4.38, 18.36], [3.58, 2.05, 18.46], [-2.08, 6.61, 18.59], [4.83, 6.43, 18.6], [0.74, 4.45, 18.68], [4.83, 3.14, 20.0], [0.46, 7.67, 20.08], [1.01, 1.26, 20.07], [5.69, 0.94, 20.19], [7.91, 1.35, 20.17], [1.74, 5.75, 20.19], [5.18, 7.88, 20.29], [7.08, 3.55, 20.34], [3.94, 5.21, 20.35], [-1.78, 7.81, 20.42], [0.84, 4.35, 21.81], [4.37, 0.12, 21.87], [3.74, 2.32, 21.83], [6.88, 6.26, 22.02], [1.52, 2.15, 22.11], [4.56, 6.53, 22.08], [2.31, 6.94, 22.16], [8.61, 1.78, 22.28], [-1.4, 4.23, 22.27], [-0.94, 8.7, 22.43], [1.74, 5.3, 23.64], [5.26, 7.8, 24.11], [5.18, 0.8, 24.05], [3.85, 5.01, 23.31], [4.42, 3.06, 23.87], [-1.81, 7.35, 23.86], [6.49, 3.07, 23.31], [2.1, 3.1, 24.19], [-0.61, 5.5, 24.23], [7.39, 1.2, 23.94], [4.65, 3.39, 42.9], [5.54, 1.36, 43.52], [4.87, 0.42, 41.44], [5.63, 4.78, 41.33], [4.86, 3.69, 39.4], [5.62, 1.48, 39.44], [4.87, 0.43, 37.49], [5.63, 4.79, 37.49], [4.87, 3.71, 35.55], [5.63, 1.5, 35.55], [4.87, 0.43, 33.61], [5.63, 4.79, 33.61], [4.87, 3.71, 31.67], [5.63, 1.5, 31.67], [4.87, 0.44, 29.69], [5.64, 4.79, 29.76], [4.92, 3.76, 27.79], [5.6, 1.5, 27.7], [4.71, 0.21, 25.83], [5.68, 4.8, 25.85], [7.74, 1.21, 42.9], [5.54, 7.93, 43.52], [4.87, 6.99, 41.44], [-0.55, 2.6, 41.33], [7.95, 1.5, 39.4], [5.62, 8.05, 39.44], [4.87, 6.99, 37.49], [-0.55, 2.6, 37.49], [7.96, 1.52, 35.55], [5.63, 8.07, 35.55], [4.87, 6.99, 33.61], [-0.55, 2.6, 33.61], [7.96, 1.52, 31.67], [5.63, 8.07, 31.67], [4.88, 6.99, 29.72], [-0.55, 2.6, 29.76], [7.93, 1.51, 27.86], [5.62, 8.07, 27.77], [4.77, 6.92, 25.85], [-0.61, 2.55, 25.94], [1.56, 5.58, 42.9], [2.44, 3.55, 43.52], [1.78, 2.61, 41.44], [2.54, 6.97, 41.33], [1.77, 5.88, 39.4], [2.53, 3.67, 39.44], [1.78, 2.61, 37.49], [2.54, 6.97, 37.49], [1.78, 5.89, 35.55], [2.54, 3.69, 35.55], [1.78, 2.61, 33.61], [2.54, 6.97, 33.61], [1.78, 5.89, 31.67], [2.54, 3.69, 31.67], [1.79, 2.62, 29.71], [2.55, 6.99, 29.77], [1.8, 5.88, 27.87], [2.57, 3.68, 27.77], [1.67, 2.47, 25.92], [2.48, 6.86, 25.89], [-1.54, 7.77, 42.9], [-0.65, 5.74, 43.52], [-1.31, 4.8, 41.44], [2.54, 0.41, 41.33], [-1.33, 8.07, 39.4], [-0.57, 5.86, 39.44], [-1.32, 4.8, 37.49], [2.54, 0.41, 37.49], [-1.32, 8.08, 35.55], [-0.55, 5.88, 35.55], [-1.32, 4.8, 33.61], [2.54, 0.41, 33.61], [-1.32, 8.08, 31.67], [-0.55, 5.88, 31.67], [-1.32, 4.8, 29.73], [2.54, 0.42, 29.76], [-1.33, 8.08, 27.86], [-0.52, 5.89, 27.83], [-1.28, 4.75, 25.91], [2.42, 0.29, 25.87]], "relaxed_positions_A": [[0.88, 4.3, 6.88], [4.34, 0.21, 7.08], [3.85, 2.33, 6.95], [6.72, 5.98, 7.12], [1.56, 2.26, 7.26], [4.66, 6.6, 7.27], [2.48, 7.08, 7.16], [-0.64, 2.02, 7.46], [-1.24, 4.23, 7.42], [2.29, 0.02, 7.48], [1.75, 5.41, 8.58], [5.31, 7.93, 8.79], [5.32, 0.85, 8.87], [4.09, 5.29, 8.85], [4.47, 3.04, 8.96], [-1.75, 7.35, 8.87], [6.68, 3.42, 9.09], [2.13, 3.16, 9.16], [-0.47, 5.47, 9.1], [7.56, 1.28, 9.19], [-0.74, 8.64, 10.5], [4.43, 6.73, 10.63], [2.1, 6.54, 10.58], [-0.47, 2.34, 10.76], [-1.54, 4.38, 10.84], [4.63, 0.0, 10.85], [6.66, 6.42, 10.9], [4.1, 2.22, 11.08], [1.75, 2.04, 11.07], [6.93, 0.08, 11.16], [-1.35, 7.52, 12.44], [6.68, 3.27, 12.51], [4.1, 5.64, 12.53], [-0.49, 5.32, 12.61], [1.74, 5.74, 12.68], [7.93, 1.37, 12.68], [2.08, 3.5, 12.75], [0.86, 7.94, 12.83], [0.86, 0.82, 12.84], [4.45, 3.42, 12.92], [3.95, 8.74, 14.25], [7.54, 4.51, 14.34], [-2.35, 6.8, 14.35], [3.83, 1.87, 14.48], [4.64, 6.56, 14.57], [1.55, 2.19, 14.57], [-0.74, 2.5, 14.67], [2.35, 6.32, 14.8], [1.74, 8.61, 14.81], [5.33, 4.38, 14.89], [7.93, 0.96, 16.23], [2.24, 3.55, 16.3], [-0.86, 5.19, 16.31], [1.01, 0.88, 16.4], [-1.74, 7.38, 16.47], [4.45, 3.01, 16.47], [0.49, 7.81, 16.54], [5.18, 7.49, 16.62], [5.7, 1.11, 16.63], [1.35, 5.61, 16.71], [5.45, 4.3, 18.04], [1.35, 2.32, 18.12], [8.27, 2.14, 18.14], [2.6, 6.7, 18.27], [4.64, 0.0, 18.36], [-1.55, 4.38, 18.36], [3.58, 2.05, 18.46], [-2.08, 6.61, 18.59], [4.83, 6.43, 18.6], [0.74, 4.45, 18.68], [4.83, 3.14, 20.07], [0.47, 7.66, 20.12], [1.02, 1.27, 20.11], [5.68, 0.94, 20.23], [7.92, 1.35, 20.22], [1.73, 5.75, 20.25], [5.18, 7.87, 20.31], [7.07, 3.56, 20.38], [3.94, 5.22, 20.39], [-1.77, 7.8, 20.48], [0.83, 4.35, 21.86], [4.38, 0.13, 21.95], [3.75, 2.34, 21.91], [6.89, 6.27, 22.09], [1.52, 2.16, 22.19], [4.57, 6.55, 22.16], [2.31, 6.93, 22.23], [8.58, 1.75, 22.36], [-1.42, 4.22, 22.36], [-0.93, 8.69, 22.51], [1.72, 5.31, 23.75], [5.26, 7.76, 24.23], [5.15, 0.76, 24.17], [3.84, 4.98, 23.39], [4.39, 3.03, 24.05], [-1.81, 7.35, 24.0], [6.45, 3.03, 23.39], [2.04, 3.11, 24.3], [-0.63, 5.48, 24.35], [7.38, 1.15, 24.07], [4.64, 3.39, 43.05], [5.53, 1.36, 43.66], [4.86, 0.42, 41.58], [5.62, 4.78, 41.48], [4.85, 3.69, 39.54], [5.61, 1.48, 39.58], [4.86, 0.42, 37.63], [5.62, 4.78, 37.63], [4.86, 3.71, 35.69], [5.62, 1.5, 35.69], [4.86, 0.42, 33.75], [5.62, 4.78, 33.75], [4.86, 3.71, 31.81], [5.62, 1.5, 31.81], [4.86, 0.44, 29.84], [5.63, 4.78, 29.9], [4.91, 3.76, 27.93], [5.58, 1.5, 27.83], [4.71, 0.21, 25.97], [5.67, 4.8, 25.98], [7.73, 1.21, 43.05], [5.53, 7.93, 43.66], [4.86, 6.99, 41.58], [-0.56, 2.59, 41.48], [7.94, 1.5, 39.54], [5.61, 8.05, 39.58], [4.86, 6.99, 37.63], [-0.56, 2.6, 37.63], [7.95, 1.52, 35.69], [5.62, 8.07, 35.69], [4.86, 6.99, 33.75], [-0.56, 2.6, 33.75], [7.95, 1.52, 31.81], [5.62, 8.07, 31.81], [4.87, 6.99, 29.86], [-0.56, 2.6, 29.9], [7.91, 1.51, 28.0], [5.61, 8.07, 27.9], [4.77, 6.93, 25.98], [-0.63, 2.55, 26.07], [1.55, 5.58, 43.05], [2.43, 3.55, 43.66], [1.77, 2.61, 41.58], [2.53, 6.97, 41.48], [1.76, 5.88, 39.54], [2.52, 3.67, 39.58], [1.77, 2.61, 37.63], [2.53, 6.97, 37.63], [1.77, 5.89, 35.69], [2.53, 3.69, 35.69], [1.77, 2.61, 33.75], [2.53, 6.97, 33.75], [1.77, 5.89, 31.81], [2.53, 3.69, 31.81], [1.78, 2.62, 29.85], [2.54, 6.99, 29.9], [1.79, 5.88, 28.0], [2.56, 3.68, 27.89], [1.65, 2.49, 26.05], [2.47, 6.85, 26.02], [-1.55, 7.77, 43.05], [-0.66, 5.74, 43.66], [-1.32, 4.8, 41.58], [2.53, 0.41, 41.48], [-1.34, 8.06, 39.54], [-0.58, 5.86, 39.58], [-1.33, 4.8, 37.63], [2.53, 0.41, 37.63], [-1.33, 8.08, 35.69], [-0.56, 5.88, 35.69], [-1.33, 4.8, 33.75], [2.53, 0.41, 33.75], [-1.33, 8.08, 31.81], [-0.56, 5.88, 31.81], [-1.32, 4.8, 29.87], [2.53, 0.42, 29.9], [-1.34, 8.08, 27.99], [-0.53, 5.89, 27.95], [-1.29, 4.76, 26.05], [2.42, 0.31, 25.99]], "largest_force_eV_per_A": 0.078}, "run_times": ["structure search with the learned potential PET-MAD and D3 (180 atoms): 358 s on 16 vCPUs (AMD EPYC).", "r²SCAN+rVV10 potentials and edges of a bulk crystal in our DFT code (40 atoms): 15 s on 16 vCPUs (AMD EPYC).", "HSE06 band edges of a bulk crystal in our DFT code (40 atoms): 206 s on 60 vCPUs (AMD EPYC).", "r²SCAN+rVV10 potentials and edges of a bulk crystal in our DFT code (2 atoms): 3 s on 16 vCPUs (AMD EPYC).", "HSE06 band edges of a bulk crystal in our DFT code (2 atoms): 8 s on 16 vCPUs (Intel Xeon).", "r²SCAN+rVV10 relaxation of a slab in our DFT code, 6 runs (100 to 180 atoms): 171 to 4,552 s each on 16 vCPUs (AMD EPYC).", "r²SCAN+rVV10 single point of a slab in our DFT code, 2 runs (180 atoms): 1,284 to 1,345 s each on 60 vCPUs (Intel Xeon).", "r²SCAN+rVV10 single point of a slab in our DFT code, 2 runs (100 atoms): 217 to 409 s each on 16 vCPUs (AMD EPYC).", "r²SCAN+rVV10 relaxation of a slab in our DFT code (80 atoms): 47 s on 16 vCPUs (AMD EPYC).", "r²SCAN+rVV10 single point of a slab in our DFT code (80 atoms): 66 s on 16 vCPUs (AMD EPYC)."]}